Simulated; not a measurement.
{"series": "Interstitials diffusing along the Σ3 (112)[1-10] symmetric tilt boundary of Si (diamond)", "what_changes": "the moving element or its charge", "about": "These values are gathered from the members' own records, and the series may have further members that aren't given here. A pair of members is compared in the methods that have both. The methods disagree on it if two put it in opposite orders, each by more than any stated margin, and it's otherwise too close to tell if one is within that margin. Signs are counted likewise. A percentage is null where the mean size is within the margin. Agreement between methods doesn't show that they're right.", "quantities": [{"quantity": "migration barrier in the easiest direction, in eV", "methods_and_checks": ["r²SCAN forms and saddles in the DFT code, from a learned potential's search, with the other methods as single points on those structures, scaled to their own lattices. They're at 0 K, with one defect in a small periodic cell. Each migration barrier counts from the lowest state in its own cell, so a boundary that binds the mover can have a higher one than the crystal and still carry more. A migration barrier leaves out the cost of forming the defect. A charged cell has no correction for its images. DD-PBE0 is a dielectric-dependent hybrid, whose share of exact exchange, 0.085, is one over r²SCAN's electronic permittivity of the host. Too few measurements could be compared to pass or fail our migration barriers in semiconductors. The mean error of r²SCAN was 1.39 eV for 5 activation energies of guests in polycrystalline Si, two of them of one guest (51% of their size, with 4 of ours too low). A dopant's measured one includes the cost of forming the defect that carries it, which a migration barrier doesn't. Counted instead from the dopant on its site, as we did only afterwards, As's two values are 30 and 33% too low."], "members": [{"member": "H as an interstitial, at charge +1", "r²SCAN": 0.83, "HSE06": 0.8, "DD-PBE0": 0.76, "PBEsol": 0.62}, {"member": "H as an interstitial, at charge 0", "note": "For H as an interstitial, at the boundary: in PBEsol, its highest point along [1-10] has a filled level above the crystal's conduction edge, so the defect's own charge there may not be the cell's.", "r²SCAN": 0.85, "HSE06": 0.84, "DD-PBE0": 0.74, "PBEsol": 0.52}, {"member": "B as an interstitial, or on a site beside an interstitial Si atom, at charge +1", "r²SCAN": 1.37, "HSE06": 1.55, "DD-PBE0": 1.5, "PBEsol": 1.69}, {"member": "B as an interstitial, or on a site beside an interstitial Si atom, at charge 0", "r²SCAN": 1.09, "HSE06": 1.2, "DD-PBE0": 1.16, "PBEsol": 1.32}, {"member": "C as an interstitial, or on a site beside an interstitial Si atom, at charge 0", "r²SCAN": 1.47, "HSE06": 1.58, "DD-PBE0": 1.47, "PBEsol": 1.48}, {"member": "N as an interstitial, or on a site beside an interstitial Si atom, at charge 0", "r²SCAN": 1.06, "HSE06": 1.17, "DD-PBE0": 1.04, "PBEsol": 1.0}, {"member": "O as an interstitial, at charge 0", "r²SCAN": 2.96, "HSE06": 3.01, "DD-PBE0": 2.81, "PBEsol": 2.48}, {"member": "F as an interstitial, at charge 0", "note": "For F as an interstitial, at the boundary: in PBEsol, its lowest form has an electron or hole that is spread over the host, so the defect's own charge there isn't the cell's, and its energy depends on the cell's size.", "r²SCAN": 1.16, "HSE06": 1.24, "DD-PBE0": 1.02, "PBEsol": 0.82}, {"member": "Al as an interstitial, or on a site beside an interstitial Si atom, at charge +1", "r²SCAN": 1.17, "HSE06": 1.25, "DD-PBE0": 1.12, "PBEsol": 1.06}, {"member": "Fe as an interstitial, at charge +1", "r²SCAN": 0.74, "HSE06": 0.76, "DD-PBE0": 0.73, "PBEsol": 0.82}, {"member": "Ni as an interstitial, at charge 0", "r²SCAN": 0.74, "HSE06": 0.75, "DD-PBE0": 0.7, "PBEsol": 0.59}, {"member": "Cu as an interstitial, at charge +1", "r²SCAN": 0.72, "HSE06": 0.65, "DD-PBE0": 0.7, "PBEsol": 0.65}, {"member": "As as an interstitial, or on a site beside an interstitial Si atom, at charge 0", "r²SCAN": 1.21, "HSE06": 1.17, "DD-PBE0": 1.1, "PBEsol": 1.02}], "agreement": {"margin": 0.05, "all methods": {"on_each_member's_sign": {"agree": 13, "disagree": 0}, "on_each_pair's_order": {"agree": 57, "disagree": 11, "too_close_to_tell": 10}}, "HSE06 against r²SCAN": {"on_each_member's_sign": {"agree": 13, "disagree": 0}, "on_each_pair's_order": {"agree": 63, "disagree": 0, "too_close_to_tell": 15}, "mean_difference": 0.0462, "mean_absolute_difference_as_percent_of_the_mean_size": 5.9, "mean_absolute_difference_in_changes_between_members_as_percent_of_their_mean_size": 15.7}, "DD-PBE0 against r²SCAN": {"on_each_member's_sign": {"agree": 13, "disagree": 0}, "on_each_pair's_order": {"agree": 61, "disagree": 2, "too_close_to_tell": 15}, "mean_difference": -0.04, "mean_absolute_difference_as_percent_of_the_mean_size": 6.0, "mean_absolute_difference_in_changes_between_members_as_percent_of_their_mean_size": 16.8}, "PBEsol against r²SCAN": {"on_each_member's_sign": {"agree": 13, "disagree": 0}, "on_each_pair's_order": {"agree": 57, "disagree": 9, "too_close_to_tell": 12}, "mean_difference": -0.1, "mean_absolute_difference_as_percent_of_the_mean_size": 16.8, "mean_absolute_difference_in_changes_between_members_as_percent_of_their_mean_size": 47.9}}}, {"quantity": "migration barrier in the easiest direction less the perfect crystal's, in eV", "methods_and_checks": ["r²SCAN forms and saddles in the DFT code, from a learned potential's search, with the other methods as single points on those structures, scaled to their own lattices. They're at 0 K, with one defect in a small periodic cell. Each migration barrier counts from the lowest state in its own cell, so a boundary that binds the mover can have a higher one than the crystal and still carry more. A migration barrier leaves out the cost of forming the defect. A charged cell has no correction for its images. DD-PBE0 is a dielectric-dependent hybrid, whose share of exact exchange, 0.085, is one over r²SCAN's electronic permittivity of the host. Too few measurements could be compared to pass or fail our migration barriers in semiconductors. The mean error of r²SCAN was 1.39 eV for 5 activation energies of guests in polycrystalline Si, two of them of one guest (51% of their size, with 4 of ours too low). A dopant's measured one includes the cost of forming the defect that carries it, which a migration barrier doesn't. Counted instead from the dopant on its site, as we did only afterwards, As's two values are 30 and 33% too low."], "members": [{"member": "H as an interstitial, at charge +1", "r²SCAN": 0.35, "HSE06": 0.3, "DD-PBE0": 0.3, "PBEsol": 0.3}, {"member": "H as an interstitial, at charge 0", "note": "For H as an interstitial, at the boundary: in PBEsol, its highest point along [1-10] has a filled level above the crystal's conduction edge, so the defect's own charge there may not be the cell's. For H as an interstitial, in the perfect crystal: in PBEsol, its lowest form has a filled level above the crystal's conduction edge, so the defect's own charge there may not be the cell's. For H as an interstitial, in the perfect crystal: in r²SCAN and PBEsol, its highest point in any direction has a filled level above the crystal's conduction edge, so the defect's own charge there may not be the cell's.", "r²SCAN": 0.46, "HSE06": 0.44, "DD-PBE0": 0.36, "PBEsol": 0.29}, {"member": "B as an interstitial, or on a site beside an interstitial Si atom, at charge +1", "r²SCAN": 0.63, "HSE06": 0.78, "DD-PBE0": 0.68, "PBEsol": 0.56}, {"member": "B as an interstitial, or on a site beside an interstitial Si atom, at charge 0", "note": "For B as an interstitial, or on a site beside an interstitial Si atom, in the perfect crystal: in r²SCAN, HSE06, DD-PBE0 and PBEsol, its lowest form has a filled level above the crystal's conduction edge, so the defect's own charge there may not be the cell's. For B as an interstitial, or on a site beside an interstitial Si atom, in the perfect crystal: in DD-PBE0, the program doubts its electronic state at its lowest form.", "r²SCAN": 0.82, "HSE06": 0.88, "DD-PBE0": 0.77, "PBEsol": 0.59}, {"member": "C as an interstitial, or on a site beside an interstitial Si atom, at charge 0", "r²SCAN": 0.82, "HSE06": 0.85, "DD-PBE0": 0.85, "PBEsol": 1.03}, {"member": "N as an interstitial, or on a site beside an interstitial Si atom, at charge 0", "r²SCAN": 0.51, "HSE06": 0.53, "DD-PBE0": 0.49, "PBEsol": 0.4}, {"member": "F as an interstitial, at charge 0", "note": "For F as an interstitial, at the boundary: in PBEsol, its lowest form has an electron or hole that is spread over the host, so the defect's own charge there isn't the cell's, and its energy depends on the cell's size. For F as an interstitial, in the perfect crystal: in r²SCAN, HSE06, DD-PBE0 and PBEsol, its lowest form has a filled level above the crystal's conduction edge, so the defect's own charge there may not be the cell's. For F as an interstitial, in the perfect crystal: in DD-PBE0, the program doubts its electronic state at its lowest form.", "r²SCAN": 0.39, "HSE06": 0.47, "DD-PBE0": 0.3, "PBEsol": 0.01}, {"member": "Al as an interstitial, or on a site beside an interstitial Si atom, at charge +1", "note": "For Al as an interstitial, or on a site beside an interstitial Si atom, in the perfect crystal: the final single point at its highest point in any direction is magnetic, which lowers it by 0.11 eV in r²SCAN, and it wasn't relaxed in that state.", "r²SCAN": -0.03, "HSE06": 0.03, "DD-PBE0": -0.08, "PBEsol": -0.11}, {"member": "Fe as an interstitial, at charge +1", "r²SCAN": 0.13, "HSE06": 0.12, "DD-PBE0": 0.13, "PBEsol": 0.16}, {"member": "Ni as an interstitial, at charge 0", "r²SCAN": 0.61, "HSE06": 0.61, "DD-PBE0": 0.6, "PBEsol": 0.54}, {"member": "Cu as an interstitial, at charge +1", "r²SCAN": 0.65, "HSE06": 0.5, "DD-PBE0": 0.58, "PBEsol": 0.52}, {"member": "As as an interstitial, or on a site beside an interstitial Si atom, at charge 0", "r²SCAN": 1.05, "HSE06": 0.99, "DD-PBE0": 0.89, "PBEsol": 0.78}], "agreement": {"margin": 0.05, "all methods": {"on_each_member's_sign": {"agree": 10, "disagree": 0, "too_close_to_tell": 2}, "on_each_pair's_order": {"agree": 52, "disagree": 3, "too_close_to_tell": 11}}, "HSE06 against r²SCAN": {"on_each_member's_sign": {"agree": 11, "disagree": 0, "too_close_to_tell": 1}, "on_each_pair's_order": {"agree": 57, "disagree": 0, "too_close_to_tell": 9}, "mean_difference": 0.00917, "mean_absolute_difference_as_percent_of_the_mean_size": 10.7, "mean_absolute_difference_in_changes_between_members_as_percent_of_their_mean_size": 25.2}, "DD-PBE0 against r²SCAN": {"on_each_member's_sign": {"agree": 11, "disagree": 0, "too_close_to_tell": 1}, "on_each_pair's_order": {"agree": 59, "disagree": 0, "too_close_to_tell": 7}, "mean_difference": -0.0433, "mean_absolute_difference_as_percent_of_the_mean_size": 10.5, "mean_absolute_difference_in_changes_between_members_as_percent_of_their_mean_size": 19.3}, "PBEsol against r²SCAN": {"on_each_member's_sign": {"agree": 10, "disagree": 0, "too_close_to_tell": 2}, "on_each_pair's_order": {"agree": 55, "disagree": 2, "too_close_to_tell": 9}, "mean_difference": -0.11, "mean_absolute_difference_as_percent_of_the_mean_size": 27.9, "mean_absolute_difference_in_changes_between_members_as_percent_of_their_mean_size": 47.9}}}, {"quantity": "segregation energy of the lowest state, in eV (negative where it's bound)", "methods_and_checks": ["r²SCAN forms and saddles in the DFT code, from a learned potential's search, with the other methods as single points on those structures, scaled to their own lattices. They're at 0 K, with one defect in a small periodic cell. Each migration barrier counts from the lowest state in its own cell, so a boundary that binds the mover can have a higher one than the crystal and still carry more. A migration barrier leaves out the cost of forming the defect. A charged cell has no correction for its images. DD-PBE0 is a dielectric-dependent hybrid, whose share of exact exchange, 0.085, is one over r²SCAN's electronic permittivity of the host. Too few measurements could be compared to pass or fail our migration barriers in semiconductors. The mean error of r²SCAN was 1.39 eV for 5 activation energies of guests in polycrystalline Si, two of them of one guest (51% of their size, with 4 of ours too low). A dopant's measured one includes the cost of forming the defect that carries it, which a migration barrier doesn't. Counted instead from the dopant on its site, as we did only afterwards, As's two values are 30 and 33% too low."], "members": [{"member": "H as an interstitial, at charge 0", "note": "For H as an interstitial, at the boundary: in PBEsol, its highest point along [1-10] has a filled level above the crystal's conduction edge, so the defect's own charge there may not be the cell's. For H as an interstitial, in the perfect crystal: in PBEsol, its lowest form has a filled level above the crystal's conduction edge, so the defect's own charge there may not be the cell's. For H as an interstitial, in the perfect crystal: in r²SCAN and PBEsol, its highest point in any direction has a filled level above the crystal's conduction edge, so the defect's own charge there may not be the cell's.", "r²SCAN": -0.72, "HSE06": -0.73, "DD-PBE0": -0.6, "PBEsol": -0.37}, {"member": "B as an interstitial, or on a site beside an interstitial Si atom, at charge 0", "note": "For B as an interstitial, or on a site beside an interstitial Si atom, in the perfect crystal: in r²SCAN, HSE06, DD-PBE0 and PBEsol, its lowest form has a filled level above the crystal's conduction edge, so the defect's own charge there may not be the cell's. For B as an interstitial, or on a site beside an interstitial Si atom, in the perfect crystal: in DD-PBE0, the program doubts its electronic state at its lowest form.", "r²SCAN": -1.27, "HSE06": -1.39, "DD-PBE0": -1.2, "PBEsol": -0.88}, {"member": "C as an interstitial, or on a site beside an interstitial Si atom, at charge 0", "r²SCAN": -0.91, "HSE06": -1.0, "DD-PBE0": -0.95, "PBEsol": -1.06}, {"member": "N as an interstitial, or on a site beside an interstitial Si atom, at charge 0", "r²SCAN": -0.72, "HSE06": -0.76, "DD-PBE0": -0.69, "PBEsol": -0.55}, {"member": "O as an interstitial, at charge 0", "r²SCAN": -0.77, "HSE06": -0.79, "DD-PBE0": -0.76, "PBEsol": -0.7}, {"member": "F as an interstitial, at charge 0", "note": "For F as an interstitial, at the boundary: in PBEsol, its lowest form has an electron or hole that is spread over the host, so the defect's own charge there isn't the cell's, and its energy depends on the cell's size. For F as an interstitial, in the perfect crystal: in r²SCAN, HSE06, DD-PBE0 and PBEsol, its lowest form has a filled level above the crystal's conduction edge, so the defect's own charge there may not be the cell's. For F as an interstitial, in the perfect crystal: in DD-PBE0, the program doubts its electronic state at its lowest form.", "r²SCAN": -1.27, "HSE06": -1.26, "DD-PBE0": -1.16, "PBEsol": -0.84}, {"member": "Ni as an interstitial, at charge 0", "r²SCAN": -0.72, "HSE06": -0.71, "DD-PBE0": -0.7, "PBEsol": -0.64}, {"member": "As as an interstitial, or on a site beside an interstitial Si atom, at charge 0", "r²SCAN": -2.21, "HSE06": -2.16, "DD-PBE0": -2.0, "PBEsol": -1.73}], "agreement": {"margin": 0.05, "all methods": {"on_each_member's_sign": {"agree": 8, "disagree": 0}, "on_each_pair's_order": {"agree": 19, "disagree": 2, "too_close_to_tell": 7}}, "HSE06 against r²SCAN": {"on_each_member's_sign": {"agree": 8, "disagree": 0}, "on_each_pair's_order": {"agree": 21, "disagree": 0, "too_close_to_tell": 7}, "mean_difference": -0.0263, "mean_absolute_difference_as_percent_of_the_mean_size": 4.1, "mean_absolute_difference_in_changes_between_members_as_percent_of_their_mean_size": 12.4}, "DD-PBE0 against r²SCAN": {"on_each_member's_sign": {"agree": 8, "disagree": 0}, "on_each_pair's_order": {"agree": 21, "disagree": 0, "too_close_to_tell": 7}, "mean_difference": 0.0663, "mean_absolute_difference_as_percent_of_the_mean_size": 7.1, "mean_absolute_difference_in_changes_between_members_as_percent_of_their_mean_size": 17.4}, "PBEsol against r²SCAN": {"on_each_member's_sign": {"agree": 8, "disagree": 0}, "on_each_pair's_order": {"agree": 19, "disagree": 2, "too_close_to_tell": 7}, "mean_difference": 0.227, "mean_absolute_difference_as_percent_of_the_mean_size": 24.7, "mean_absolute_difference_in_changes_between_members_as_percent_of_their_mean_size": 48.9}}}, {"quantity": "activation energy of that mover's dilute flux in the easiest direction less the perfect crystal's, in eV (with the segregation energy counted)", "methods_and_checks": ["r²SCAN forms and saddles in the DFT code, from a learned potential's search, with the other methods as single points on those structures, scaled to their own lattices. They're at 0 K, with one defect in a small periodic cell. Each migration barrier counts from the lowest state in its own cell, so a boundary that binds the mover can have a higher one than the crystal and still carry more. A migration barrier leaves out the cost of forming the defect. A charged cell has no correction for its images. DD-PBE0 is a dielectric-dependent hybrid, whose share of exact exchange, 0.085, is one over r²SCAN's electronic permittivity of the host. Too few measurements could be compared to pass or fail our migration barriers in semiconductors. The mean error of r²SCAN was 1.39 eV for 5 activation energies of guests in polycrystalline Si, two of them of one guest (51% of their size, with 4 of ours too low). A dopant's measured one includes the cost of forming the defect that carries it, which a migration barrier doesn't. Counted instead from the dopant on its site, as we did only afterwards, As's two values are 30 and 33% too low."], "members": [{"member": "H as an interstitial, at charge 0", "note": "For H as an interstitial, at the boundary: in PBEsol, its highest point along [1-10] has a filled level above the crystal's conduction edge, so the defect's own charge there may not be the cell's. For H as an interstitial, in the perfect crystal: in PBEsol, its lowest form has a filled level above the crystal's conduction edge, so the defect's own charge there may not be the cell's. For H as an interstitial, in the perfect crystal: in r²SCAN and PBEsol, its highest point in any direction has a filled level above the crystal's conduction edge, so the defect's own charge there may not be the cell's.", "r²SCAN": -0.25, "HSE06": -0.28, "DD-PBE0": -0.24, "PBEsol": -0.08}, {"member": "B as an interstitial, or on a site beside an interstitial Si atom, at charge 0", "note": "For B as an interstitial, or on a site beside an interstitial Si atom, in the perfect crystal: in r²SCAN, HSE06, DD-PBE0 and PBEsol, its lowest form has a filled level above the crystal's conduction edge, so the defect's own charge there may not be the cell's. For B as an interstitial, or on a site beside an interstitial Si atom, in the perfect crystal: in DD-PBE0, the program doubts its electronic state at its lowest form.", "r²SCAN": -0.46, "HSE06": -0.51, "DD-PBE0": -0.43, "PBEsol": -0.29}, {"member": "C as an interstitial, or on a site beside an interstitial Si atom, at charge 0", "r²SCAN": -0.1, "HSE06": -0.15, "DD-PBE0": -0.1, "PBEsol": -0.02}, {"member": "N as an interstitial, or on a site beside an interstitial Si atom, at charge 0", "r²SCAN": -0.21, "HSE06": -0.22, "DD-PBE0": -0.2, "PBEsol": -0.15}, {"member": "F as an interstitial, at charge 0", "note": "For F as an interstitial, at the boundary: in PBEsol, its lowest form has an electron or hole that is spread over the host, so the defect's own charge there isn't the cell's, and its energy depends on the cell's size. For F as an interstitial, in the perfect crystal: in r²SCAN, HSE06, DD-PBE0 and PBEsol, its lowest form has a filled level above the crystal's conduction edge, so the defect's own charge there may not be the cell's. For F as an interstitial, in the perfect crystal: in DD-PBE0, the program doubts its electronic state at its lowest form.", "r²SCAN": -0.88, "HSE06": -0.79, "DD-PBE0": -0.86, "PBEsol": -0.83}, {"member": "Ni as an interstitial, at charge 0", "r²SCAN": -0.11, "HSE06": -0.1, "DD-PBE0": -0.1, "PBEsol": -0.1}, {"member": "As as an interstitial, or on a site beside an interstitial Si atom, at charge 0", "r²SCAN": -1.17, "HSE06": -1.17, "DD-PBE0": -1.11, "PBEsol": -0.95}], "agreement": {"margin": 0.05, "all methods": {"on_each_member's_sign": {"agree": 6, "disagree": 0, "too_close_to_tell": 1}, "on_each_pair's_order": {"agree": 17, "disagree": 1, "too_close_to_tell": 3}}, "HSE06 against r²SCAN": {"on_each_member's_sign": {"agree": 7, "disagree": 0}, "on_each_pair's_order": {"agree": 19, "disagree": 0, "too_close_to_tell": 2}, "mean_difference": -0.00571, "mean_absolute_difference_as_percent_of_the_mean_size": 7.5, "mean_absolute_difference_in_changes_between_members_as_percent_of_their_mean_size": 11.4}, "DD-PBE0 against r²SCAN": {"on_each_member's_sign": {"agree": 7, "disagree": 0}, "on_each_pair's_order": {"agree": 19, "disagree": 0, "too_close_to_tell": 2}, "mean_difference": 0.02, "mean_absolute_difference_as_percent_of_the_mean_size": 4.4, "mean_absolute_difference_in_changes_between_members_as_percent_of_their_mean_size": 4.6}, "PBEsol against r²SCAN": {"on_each_member's_sign": {"agree": 6, "disagree": 0, "too_close_to_tell": 1}, "on_each_pair's_order": {"agree": 17, "disagree": 0, "too_close_to_tell": 4}, "mean_difference": 0.109, "mean_absolute_difference_as_percent_of_the_mean_size": 23.9, "mean_absolute_difference_in_changes_between_members_as_percent_of_their_mean_size": 19.6}}}]}